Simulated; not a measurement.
{"formula": "MgPd3Sn2", "space_group": "C2/m", "property": "orbital make-up of the electronic states", "method": {"name": "r²SCAN, with Löwdin's projections of the states", "program": "our DFT code", "known_error": "In our tests on 61 crystals, our DFT code and VASP agreed within 0.05 eV on a centre and 1 point on a share nine times in ten, but another choice of orbitals often changes a share by 10 to 60% of itself, and typically moves a centre by 0.1 eV, or by 0.3 for an early metal's d and 0.7 for a metal's p."}, "notes": ["Our DFT code projects the states on free atoms' orbitals, made orthogonal by Löwdin's method, and our own script averages over energy, so counts and shares are approximate.", "A shell's centre is the mean energy of the middle 80% of its filled states, over all its element's atoms, and its marks are the means around their 10% and 90% points. Its count includes its share of the bonds, so a formally empty shell has one too.", "Energies are from the Fermi level, and states are counted down to −12 eV, or −17 for Sn 5s and Sn 5p. A shell may have gaps between its marks, so its centre is a mean and needn't be a level. Weight in a distant band can pull a mark far out, and the centre too.", "Densities of states are of both spins, and are converged to about 5%, except beside narrow peaks and in dips. Those at the Fermi level are averaged over about 0.1 eV, so beside a steep edge they take in its tail.", "The rest of the states lies in shells that aren't named, such as most elements' outer s, or in no orbital, as between the atoms. Most metals' empty p shells aren't projected on, so their neighbours' counts and shares take in part of that weight.", "These states are calculated without spin–orbit coupling, which would split Sn 5p."], "caution": "The crystal's structure or ground state is in some doubt; see the notes after the results.", "values": {"filled_shells": {"Pd 4d": {"electrons_per_atom": 9.4, "centre_eV": -3.33, "lower_mark_eV": -4.9, "upper_mark_eV": -1.8}, "Sn 5s": {"electrons_per_atom": 1.5, "centre_eV": -7.63, "lower_mark_eV": -9.5, "upper_mark_eV": -2.0}, "Sn 5p": {"electrons_per_atom": 2.8, "centre_eV": -3.32, "lower_mark_eV": -6.0, "upper_mark_eV": -0.6}}, "states_at_the_fermi_level_per_eV_per_atom": 0.28, "mean_states_per_eV_per_atom_in_ranges_from_the_fermi_level": {"−1.5 to 0 eV": 0.43, "−0.3 to 0 eV": 0.32, "0 to 0.3 eV": 0.28, "0 to 1.5 eV": 0.3}, "shares_at_the_fermi_level_percent": {"Sn 5p": 47, "Pd 4d": 29, "Sn 5s": 7, "the rest": 16}, "states_at_the_fermi_level_per_eV_per_atom_of_its_element": {"Pd 4d": 0.16, "Sn 5s": 0.06, "Sn 5p": 0.4}}, "structure": {"cell": {"a": 18.36, "b": 4.276, "c": 8.653, "beta": 94.22}, "sites": [["Mg", "2a", 0, 0, 0], ["Mg", "4i", 0.1997, 0, 0.7221], ["Pd", "2d", 0, 0.5, 0.5], ["Pd", "4i", 0.0407, 0, 0.3098], ["Pd", "4i", 0.2302, 0, 0.3972], ["Pd", "4i", 0.3044, 0, 0.0859], ["Pd", "4i", 0.4265, 0, 0.8935], ["Sn", "4i", 0.1636, 0, 0.1097], ["Sn", "4i", 0.3628, 0, 0.5801], ["Sn", "4i", 0.4392, 0, 0.2203]], "relaxed_in": "r²SCAN", "starting_structure": "a guess, made by putting other elements into a known structure and scaling its cell"}, "ground_state": {"method": "r²SCAN", "program": "our DFT code", "energy_above_hull_meV_per_atom": 95, "magnetic_order": "none"}, "notes_on_the_results": {"notes": ["Within 1.5 eV of the Fermi level the density of states, per eV and atom and averaged over about 0.1 eV, is highest (0.60) at the lower end of that range. Within 1.5 eV of the Fermi level it is lowest (0.25) at +0.70 eV.", "The remaining notes are on the crystal's structure and ground state.", "The crystal's relaxation moved far from the starting structure."]}, "run_times": {"this_property": ["Our DFT code, r²SCAN single point with density of states (18 atoms, 324 k-points, 2,048-point k-mesh for the density of states): 4.9 min on 16 vCPUs (Intel Xeon)."]}}